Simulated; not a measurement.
{"material": "I4/mcm SrS₂(001) on P6₃/mmc MnTe(10-10)", "family": "junctions of semiconductors and insulators", "design": {"substrate": "MnTe", "film": "SrS2", "fit": 1}, "method": "One abrupt interface between two stoichiometric slabs in vacuum, at 0 K, with the film strained to the substrate. Indices are on the axes of each space group's standard setting. Each crystal was relaxed beforehand in r²SCAN+rVV10 in VASP. The learned potential PET-MAD ranked its faces and endings, and with D3 chose the arrangement, and but for magnetic metals and some other magnets set the film's thinning and inner displacements and each slab's far face, which DFT holds as they are. r²SCAN+rVV10 in our DFT code (PAW, 480 eV, dipole correction) relaxed up to 6 Å on each side of the interface, and the same atoms of each slab alone, for up to three pairs of endings. The values are those of the pair with the highest work of separation less the cost of its two cuts, which is the potential's less what the bare slabs gain in DFT. That pair's bare film is then compared, by its shape, with a table, made once beforehand, of the substrates that this library's calculations relaxed for the same cut of its face. Here the most like of them lies clearly above the lowest in a cell that tiles this one, of those with no more paired anions. So the film is also started from that lowest slab, strained to fit, and relaxed and run in the same way as the search's. It ends 0.07 J/m² lower, so the work of separation, the film's bare levels and the dipole are that film's. The field that carries the film's band edges to the interface in the joined cell is still fitted with the search's own film. Band edges are those of the unstrained bulk crystals in HSE06, plus any spin–orbit shift, lined up by the atoms' potentials in each slab's middle, and followed to the interface along any field there. The spin–orbit shifts of MnTe and SrS₂ are from r²SCAN in VASP.", "check_against_measurements": {"summary": "The valence offsets were compared with published measurements on 103 pairs, whatever face was measured, and the conduction offsets on 40, many of them derived from measured gaps. They were 0.91 and 0.93 eV off (root mean square). Half of the valence offsets were within 0.38 eV, but 19 missed by over 1 eV, and the worst by 3.9 eV. Sorted afterwards, those with a face that is said to be made neutral by a partly filled plane, or with a warning of a field, did no better than predicting no change, and those with a gap of over 6 eV were about 1.2 eV off. The work and the dipole are unchecked. About a fifth of the library was added after this comparison: most of its magnets, ordered alloys and semimetals, every crystal of over 24 atoms, and those with Pr, Nd or a noble gas.", "properties": {"valence offset": {"bar": "missed, with a mean error in a change of 0.92 eV, against a bar of 0.35 and 1.76 for predicting no change", "least_change_taken_as_resolved": "0.95 eV"}, "conduction offset": {"bar": "missed, with a mean error in a change of 0.70 eV, against a bar of 0.35 and 1.42 for predicting no change", "least_change_taken_as_resolved": "0.95 eV"}}}, "known_limit": "Our DFT code often warns that a k-mesh, which is shifted off Γ, lacks the crystal's symmetry. For 107 bulk crystals with that warning, the HSE06 gaps were within 0.1 eV of VASP's. Its effect on the slabs is untested.", "warnings": ["HSE06 can miss a magnet's gap by over 1 eV. It makes those of iron(III)'s and chromium(III)'s oxides too wide, and those of manganese(II)'s compounds too narrow.", "Nothing tests how far the two crystals would react in time, or whether this interface could be grown. Other faces, endings or oxygen contents can give very different values."], "caution": "Some of these results are doubtful; see the notes after them.", "substrate": {"formula": "MnTe", "space_group": "P6_3/mmc", "lattice_lengths_A": [4.113, 4.113, 6.571], "face": "(10-10)", "cells_in_the_ending": 1, "outer_planes_before_relaxing": "Te, Mn₂ at 1.2 Å, Te at 2.4 Å", "on_the_relaxed_bare_face": "each element's outermost atom lies at a depth of 0.0 Å for Te and 1.3 Å for Mn", "space_group_note": "The group is that without the spins. The cell was relaxed in a magnetic order of lower symmetry.", "hse06_gap_eV": 1.07, "r2scan_rvv10_gap_without_spin_orbit_coupling_eV": 0.75, "spin_orbit_coupling_included": true, "bare_ionisation_energy_eV": 5.25, "bare_electron_affinity_eV": 4.19}, "film": {"formula": "SrS2", "space_group": "I4/mcm", "lattice_lengths_A": [6.103, 6.103, 7.635], "face": "(001)", "cells_in_the_ending": 1, "outer_planes_before_relaxing": "S₂, Sr₂ at 1.9 Å (the cut goes through a plane of S₄, and leaves it partly filled, with S₂)", "on_the_relaxed_bare_face": "each element's outermost atom lies at a depth of 0.0 Å for S and 1.6 Å for Sr", "note": "The lattice lengths are the unstrained crystal's, and the bare levels the strained film's.", "hse06_gap_eV": 2.35, "r2scan_rvv10_gap_without_spin_orbit_coupling_eV": 1.68, "spin_orbit_coupling_included": true, "bare_ionisation_energy_eV": 5.85, "bare_electron_affinity_eV": 3.5}, "fit": "3 cells of SrS₂(001) on 4 of MnTe(10-10), with [1-10] along [1-210], in 108.1 Å² and 202 atoms; the film is strained by +1.5% and −4.7% in the plane and +1.1% along its normal", "values": {"valence_offset_eV": -1.16, "conduction_offset_eV": 0.13, "work_of_separation_J_per_m2": 0.94, "shortest_distance_across_A": 2.45, "interface_dipole_eV": -0.56, "alignment": "between types I and II, as the two conduction edges are nearly level"}, "standard_errors": {}, "definitions": {"valence_offset_eV": "The film's valence edge less the substrate's.", "conduction_offset_eV": "The film's conduction edge less the substrate's.", "work_of_separation_J_per_m2": "The energy to part the interface into two relaxed slabs, with the film still strained.", "shortest_distance_across_A": "The shortest distance between an atom of the substrate and one of the film.", "interface_dipole_eV": "How far joining raises the film's levels against the substrate's, from where a common vacuum level puts them."}, "search": ["the learned potential PET-MAD, with D3's dispersion, relaxed 32 placings, and has a work of separation of 1.00 J/m² for this one, against its own bare slabs", "MnTe ends, before relaxing and in one cell of its face, in Te, Mn₂ at 1.2 Å, Te at 2.4 Å", "SrS₂ ends, before relaxing and in one cell of its face, in S₂, Sr₂ at 1.9 Å (the cut goes through a plane of S₄, and leaves it partly filled, with S₂)", "the potential has no spin, and was given Mg in place of Mn"], "other_endings": [], "bonding": "shortest distance across 2.45 Å (S–Mn, the film's atom first); contacts within 1.17 times their covalent radii and 0.7 Å of both atoms' shortest: S–Mn 9.3 per nm² at 2.45–2.66 Å, Sr–Te 9.3 per nm² at 3.16–3.66 Å", "magnetism": ["bulk MnTe is antiferromagnetic, with 4.3 µB on Mn, which came lowest from 6 collinear starts in VASP's r²SCAN before it was relaxed, by 33 meV for each magnetic atom; longer and non-collinear orders weren't tried, and the real crystal's may differ", "in our DFT code's spheres, which differ from VASP's, its magnetic atoms nearest the interface have 4.2 to 4.3 µB on Mn, against 4.4 µB on Mn at the bare face; inside the slab they have 4.4 µB on Mn", "MnTe's cells are counted as magnetic ones, and its slab's moments needn't cancel", "MnTe's spin–orbit shifts are for one arbitrary direction of its spins", "with spins started as in the bulk, the joined cell has 0.0 µB, and its parts 0.0"], "moments_of_the_structures_atoms_bohr_magnetons": [0.0, 4.4, -4.4, -0.0, 0.0, 4.38, -4.39, -0.0, -0.0, 4.35, -4.35, 0.0, -0.0, 4.35, -4.35, 0.0, -0.0, 4.35, -4.35, -0.0, -0.0, 4.41, -4.4, 0.01, -0.01, 4.24, -4.2, -0.02, 0.0, 4.4, -4.4, -0.0, 0.0, 4.38, -4.39, -0.0, -0.0, 4.35, -4.35, -0.0, -0.0, 4.35, -4.35, 0.0, -0.0, 4.35, -4.35, 0.0, -0.0, 4.32, -4.29, 0.01, -0.01, 4.24, -4.19, -0.02, 0.0, 4.4, -4.4, -0.0, 0.0, 4.38, -4.39, -0.0, 0.0, 4.35, -4.35, -0.0, 0.0, 4.35, -4.35, -0.0, 0.0, 4.35, -4.35, 0.0, 0.0, 4.34, -4.34, -0.0, -0.0, 4.3, -4.3, -0.0, 0.0, 4.4, -4.4, -0.0, 0.0, 4.38, -4.39, -0.0, 0.0, 4.35, -4.35, 0.0, 0.0, 4.35, -4.35, -0.0, 0.0, 4.35, -4.35, -0.0, 0.0, 4.35, -4.38, -0.0, 0.0, 4.3, -4.3, 0.01, 0.0, 0.0, -0.0, -0.0, 0.0, 0.0, 0.0, 0.0, -0.0, -0.0, 0.0, -0.0, -0.0, -0.0, -0.0, -0.0, -0.0, 0.0, -0.0, 0.0, -0.0, -0.0, 0.0, -0.0, -0.0, -0.0, -0.01, -0.01, -0.01, 0.0, 0.0, 0.0, -0.0, -0.0, 0.0, 0.0, -0.0, 0.0, -0.0, 0.0, 0.0, 0.0, 0.0, -0.0, -0.0, -0.0, -0.0, -0.0, 0.0, 0.0, -0.0, -0.0, -0.0, 0.0, -0.0, -0.0, 0.0, 0.0, 0.0, 0.02, 0.0, 0.0, -0.0, -0.0, 0.0, 0.0, 0.0, 0.0, 0.0, -0.0, 0.0, 0.0, -0.0, 0.0, -0.0, -0.0, -0.0, -0.0, 0.0, -0.0, 0.0, 0.0, 0.0, 0.0, -0.0, 0.0, 0.0, 0.0, 0.02, -0.01], "structure": {"cell_A": [[-8.225, 0.0, 0.0], [-4.113, -13.143, 0.0], [0.0, 0.0, 57.6]], "symbols": "Te Mn Mn Te Te Mn Mn Te Te Mn Mn Te Te Mn Mn Te Te Mn Mn Te Te Mn Mn Te Te Mn Mn Te Te Mn Mn Te Te Mn Mn Te Te Mn Mn Te Te Mn Mn Te Te Mn Mn Te Te Mn Mn Te Te Mn Mn Te Te Mn Mn Te Te Mn Mn Te Te Mn Mn Te Te Mn Mn Te Te Mn Mn Te Te Mn Mn Te Te Mn Mn Te Te Mn Mn Te Te Mn Mn Te Te Mn Mn Te Te Mn Mn Te Te Mn Mn Te Te Mn Mn Te Te Mn Mn Te S S Sr Sr S S S S Sr Sr S S S S Sr Sr S S S S Sr Sr S S S S Sr Sr S S S S Sr Sr S S S S Sr Sr S S S S Sr Sr S S S S Sr Sr S S S S Sr Sr S S S S Sr Sr S S S S Sr Sr S S S S Sr Sr S S S S Sr Sr S S S S Sr Sr S S", "substrate_atoms": 112, "positions_from_the_learned_potential_A": [[-6.16, -4.93, 6.69], [-8.22, -6.41, 8.09], [-8.22, -3.44, 8.09], [-6.17, -1.64, 9.16], [-8.23, -4.93, 10.56], [-6.17, -6.58, 11.72], [-6.17, -3.27, 11.71], [-4.11, -1.64, 12.96], [-6.17, -4.93, 14.15], [-8.23, -6.57, 15.34], [-8.23, -3.29, 15.34], [-6.17, -1.64, 16.52], [-8.23, -4.93, 17.71], [-6.17, -6.57, 18.9], [-6.17, -3.29, 18.9], [-4.11, -1.64, 20.08], [-6.17, -4.93, 21.27], [-8.23, -6.57, 22.46], [-8.23, -3.29, 22.46], [-6.17, -1.64, 23.65], [-8.23, -4.93, 24.83], [-6.17, -6.56, 26.17], [-6.17, -3.31, 26.14], [-4.15, -1.64, 27.36], [-6.18, -4.96, 28.65], [-8.4, -6.45, 29.8], [-8.28, -3.18, 29.79], [-6.19, -2.41, 31.77], [-2.05, -4.93, 6.69], [-4.11, -6.41, 8.09], [-4.11, -3.44, 8.09], [-2.05, -1.64, 9.16], [-4.11, -4.93, 10.56], [-10.28, -6.58, 11.72], [-2.06, -3.27, 11.71], [-8.23, -1.64, 12.96], [-2.06, -4.93, 14.15], [-4.11, -6.57, 15.34], [-4.11, -3.29, 15.34], [-2.06, -1.64, 16.52], [-4.11, -4.93, 17.71], [-10.28, -6.57, 18.9], [-2.06, -3.29, 18.9], [-8.23, -1.64, 20.08], [-2.06, -4.93, 21.27], [-4.11, -6.57, 22.46], [-4.11, -3.29, 22.46], [-2.06, -1.64, 23.65], [-4.11, -4.93, 24.83], [-10.28, -6.59, 26.09], [-2.06, -3.26, 26.03], [-8.19, -1.64, 27.36], [-2.07, -4.87, 28.28], [-3.97, -6.45, 29.81], [-4.09, -3.17, 29.77], [-2.07, -1.33, 31.11], [-6.16, -11.5, 6.69], [-8.22, -12.98, 8.09], [-8.22, -10.01, 8.09], [-6.17, -8.21, 9.16], [-8.23, -11.5, 10.56], [-2.06, -0.01, 11.72], [-6.17, -9.84, 11.71], [-4.11, -8.21, 12.96], [-6.17, -11.5, 14.15], [-4.11, 0.0, 15.34], [-8.23, -9.86, 15.34], [-6.17, -8.21, 16.52], [-8.23, -11.5, 17.71], [-2.06, 0.0, 18.9], [-6.17, -9.86, 18.9], [-4.11, -8.21, 20.08], [-6.17, -11.5, 21.27], [-4.11, 0.0, 22.46], [-8.23, -9.86, 22.46], [-6.17, -8.21, 23.65], [-8.23, -11.5, 24.83], [-6.17, -13.14, 26.07], [-6.17, -9.83, 26.07], [-4.14, -8.23, 27.42], [-6.17, -11.51, 28.37], [-8.17, -12.99, 29.75], [-8.34, -9.9, 29.91], [-6.19, -10.49, 31.76], [-10.27, -11.5, 6.69], [-4.11, -12.98, 8.09], [-4.11, -10.01, 8.09], [-10.28, -8.21, 9.16], [-4.11, -11.5, 10.56], [-6.17, -0.01, 11.72], [-10.28, -9.84, 11.71], [-8.23, -8.21, 12.96], [-10.28, -11.5, 14.15], [-8.23, 0.0, 15.34], [-4.11, -9.86, 15.34], [-10.28, -8.21, 16.52], [-4.11, -11.5, 17.71], [-6.17, 0.0, 18.9], [-10.28, -9.86, 18.9], [-8.23, -8.21, 20.08], [-10.28, -11.5, 21.27], [-8.23, 0.0, 22.46], [-4.11, -9.86, 22.46], [-10.28, -8.21, 23.65], [-4.11, -11.5, 24.83], [-6.17, -0.01, 26.06], [-10.29, -9.84, 26.1], [-8.21, -8.23, 27.42], [-10.29, -11.55, 28.44], [-4.17, -13.01, 29.74], [-4.04, -9.91, 29.9], [-10.31, -8.24, 31.11], [-2.09, -1.56, 50.91], [-10.3, -12.4, 50.91], [-8.25, -9.17, 49.22], [-4.14, -0.41, 49.21], [-6.2, -1.55, 47.34], [-6.19, -12.42, 47.33], [-9.25, -11.36, 47.24], [-3.12, -2.61, 47.24], [-4.14, -0.42, 45.36], [-8.25, -0.41, 45.36], [-2.08, -1.56, 43.43], [-10.31, -12.42, 43.43], [-5.14, -2.59, 43.43], [-7.24, -11.38, 43.43], [-8.25, -0.42, 41.5], [-4.13, -0.41, 41.5], [-6.19, -1.56, 39.57], [-6.19, -12.42, 39.57], [-9.25, -11.35, 39.57], [-3.13, -2.62, 39.57], [-4.14, -0.42, 37.64], [-8.25, -0.41, 37.64], [-2.08, -1.56, 35.65], [-10.3, -12.44, 35.64], [-5.14, -2.56, 35.77], [-7.24, -11.41, 35.66], [-8.26, -0.47, 33.71], [-4.12, -0.46, 33.71], [-9.23, -11.64, 31.79], [-3.1, -4.7, 31.45], [-6.2, -5.94, 50.91], [-2.07, -3.64, 50.91], [-8.25, -0.41, 49.22], [-8.25, -4.79, 49.21], [-2.08, -5.93, 47.34], [-6.19, -3.66, 47.33], [-1.03, -2.6, 47.24], [-7.24, -6.99, 47.24], [-8.25, -4.8, 45.36], [-4.13, -4.8, 45.36], [-6.19, -5.94, 43.43], [-2.08, -3.66, 43.43], [-9.25, -6.97, 43.43], [-7.24, -2.62, 43.43], [-4.14, -4.8, 41.5], [-8.25, -4.8, 41.5], [-2.08, -5.94, 39.57], [-6.19, -3.66, 39.57], [-1.03, -2.59, 39.57], [-7.24, -7.0, 39.57], [-8.25, -4.8, 37.64], [-4.13, -4.8, 37.64], [-6.19, -6.02, 35.83], [-2.08, -3.68, 35.64], [-9.26, -6.97, 35.68], [-7.24, -2.57, 35.77], [-4.31, -4.75, 33.94], [-8.07, -4.76, 33.94], [-9.28, -4.72, 31.45], [-7.23, -6.89, 32.02], [-10.31, -10.32, 50.91], [-6.18, -8.02, 50.91], [-4.14, -4.79, 49.22], [-4.14, -9.17, 49.21], [-6.2, -10.31, 47.34], [-10.3, -8.04, 47.33], [-5.14, -6.98, 47.24], [-11.35, -11.37, 47.24], [-4.14, -9.18, 45.36], [-8.25, -9.18, 45.36], [-10.3, -10.32, 43.43], [-6.19, -8.04, 43.43], [-5.14, -11.35, 43.43], [-3.13, -7.0, 43.43], [-8.25, -9.18, 41.5], [-4.13, -9.18, 41.5], [-6.19, -10.32, 39.57], [-10.31, -8.04, 39.57], [-5.14, -6.97, 39.57], [-11.35, -11.38, 39.57], [-4.14, -9.18, 37.64], [-8.25, -9.18, 37.64], [-10.3, -10.33, 35.66], [-6.19, -8.12, 35.7], [-5.14, -11.4, 35.66], [-3.13, -6.98, 35.68], [-8.29, -9.17, 33.71], [-4.1, -9.16, 33.71], [-5.16, -6.89, 32.03], [-11.38, -11.64, 31.78]], "relaxed_positions_A": [[-6.16, -4.93, 6.69], [-8.22, -6.41, 8.09], [-8.22, -3.44, 8.09], [-6.17, -1.64, 9.16], [-8.23, -4.93, 10.56], [-6.17, -6.58, 11.72], [-6.17, -3.27, 11.71], [-4.11, -1.64, 12.96], [-6.17, -4.93, 14.15], [-8.23, -6.57, 15.34], [-8.23, -3.29, 15.34], [-6.17, -1.64, 16.52], [-8.23, -4.93, 17.71], [-6.17, -6.57, 18.9], [-6.17, -3.29, 18.9], [-4.11, -1.64, 20.08], [-6.17, -4.93, 21.27], [-8.23, -6.57, 22.46], [-8.23, -3.29, 22.46], [-6.17, -1.64, 23.65], [-8.23, -4.93, 24.83], [-6.17, -6.57, 26.14], [-6.17, -3.32, 26.11], [-4.15, -1.63, 27.34], [-6.18, -4.95, 28.63], [-8.39, -6.46, 29.76], [-8.26, -3.18, 29.73], [-6.19, -2.45, 31.77], [-2.05, -4.93, 6.69], [-4.11, -6.41, 8.09], [-4.11, -3.44, 8.09], [-2.05, -1.64, 9.16], [-4.11, -4.93, 10.56], [-10.28, -6.58, 11.72], [-2.06, -3.27, 11.71], [-8.23, -1.64, 12.96], [-2.06, -4.93, 14.15], [-4.11, -6.57, 15.34], [-4.11, -3.29, 15.34], [-2.06, -1.64, 16.52], [-4.11, -4.93, 17.71], [-10.28, -6.57, 18.9], [-2.06, -3.29, 18.9], [-8.23, -1.64, 20.08], [-2.06, -4.93, 21.27], [-4.11, -6.57, 22.46], [-4.11, -3.29, 22.46], [-2.06, -1.64, 23.65], [-4.11, -4.93, 24.83], [-10.28, -6.62, 26.05], [-2.06, -3.25, 26.01], [-8.19, -1.64, 27.34], [-2.07, -4.89, 28.21], [-3.99, -6.45, 29.77], [-4.11, -3.17, 29.72], [-2.07, -1.31, 31.04], [-6.16, -11.5, 6.69], [-8.22, -12.98, 8.09], [-8.22, -10.01, 8.09], [-6.17, -8.21, 9.16], [-8.23, -11.5, 10.56], [-2.06, -0.01, 11.72], [-6.17, -9.84, 11.71], [-4.11, -8.21, 12.96], [-6.17, -11.5, 14.15], [-4.11, 0.0, 15.34], [-8.23, -9.86, 15.34], [-6.17, -8.21, 16.52], [-8.23, -11.5, 17.71], [-2.06, 0.0, 18.9], [-6.17, -9.86, 18.9], [-4.11, -8.21, 20.08], [-6.17, -11.5, 21.27], [-4.11, 0.0, 22.46], [-8.23, -9.86, 22.46], [-6.17, -8.21, 23.65], [-8.23, -11.5, 24.83], [-6.17, -13.16, 26.04], [-6.17, -9.82, 26.05], [-4.14, -8.23, 27.4], [-6.17, -11.51, 28.32], [-8.16, -12.97, 29.69], [-8.35, -9.95, 29.86], [-6.19, -10.5, 31.69], [-10.27, -11.5, 6.69], [-4.11, -12.98, 8.09], [-4.11, -10.01, 8.09], [-10.28, -8.21, 9.16], [-4.11, -11.5, 10.56], [-6.17, -0.01, 11.72], [-10.28, -9.84, 11.71], [-8.23, -8.21, 12.96], [-10.28, -11.5, 14.15], [-8.23, 0.0, 15.34], [-4.11, -9.86, 15.34], [-10.28, -8.21, 16.52], [-4.11, -11.5, 17.71], [-6.17, 0.0, 18.9], [-10.28, -9.86, 18.9], [-8.23, -8.21, 20.08], [-10.28, -11.5, 21.27], [-8.23, 0.0, 22.46], [-4.11, -9.86, 22.46], [-10.28, -8.21, 23.65], [-4.11, -11.5, 24.83], [-6.17, -0.02, 26.02], [-10.28, -9.83, 26.07], [-8.21, -8.23, 27.41], [-10.29, -11.54, 28.39], [-4.18, -12.99, 29.69], [-4.03, -9.96, 29.85], [-10.31, -8.25, 31.01], [-2.09, -1.55, 50.87], [-10.29, -12.4, 50.86], [-8.25, -9.17, 49.18], [-4.13, -0.41, 49.17], [-6.19, -1.55, 47.3], [-6.19, -12.41, 47.29], [-9.25, -11.36, 47.2], [-3.12, -2.61, 47.2], [-4.13, -0.41, 45.32], [-8.25, -0.41, 45.32], [-2.07, -1.55, 43.39], [-10.3, -12.42, 43.39], [-5.14, -2.59, 43.39], [-7.24, -11.38, 43.39], [-8.25, -0.41, 41.46], [-4.13, -0.41, 41.46], [-6.19, -1.55, 39.53], [-6.19, -12.42, 39.53], [-9.25, -11.35, 39.53], [-3.13, -2.61, 39.53], [-4.13, -0.41, 37.6], [-8.25, -0.41, 37.6], [-2.08, -1.55, 35.64], [-10.3, -12.43, 35.63], [-5.14, -2.57, 35.75], [-7.24, -11.4, 35.65], [-8.25, -0.45, 33.65], [-4.12, -0.45, 33.65], [-9.23, -11.64, 31.72], [-3.1, -4.69, 31.36], [-6.2, -5.93, 50.87], [-2.07, -3.64, 50.86], [-8.25, -0.41, 49.18], [-8.25, -4.79, 49.17], [-2.08, -5.93, 47.3], [-6.19, -3.65, 47.29], [-1.03, -2.59, 47.2], [-7.23, -6.99, 47.2], [-8.25, -4.79, 45.32], [-4.13, -4.79, 45.32], [-6.19, -5.93, 43.39], [-2.08, -3.65, 43.39], [-9.25, -6.97, 43.39], [-7.24, -2.61, 43.39], [-4.13, -4.79, 41.46], [-8.25, -4.79, 41.46], [-2.07, -5.93, 39.53], [-6.19, -3.65, 39.53], [-1.02, -2.59, 39.53], [-7.24, -7.0, 39.53], [-8.25, -4.79, 37.6], [-4.13, -4.79, 37.6], [-6.19, -6.01, 35.8], [-2.07, -3.66, 35.63], [-9.25, -6.97, 35.66], [-7.24, -2.57, 35.75], [-4.29, -4.76, 33.88], [-8.09, -4.76, 33.88], [-9.28, -4.7, 31.36], [-7.23, -6.89, 31.99], [-10.31, -10.31, 50.87], [-6.18, -8.02, 50.86], [-4.14, -4.79, 49.18], [-4.13, -9.17, 49.17], [-6.19, -10.31, 47.3], [-10.3, -8.03, 47.29], [-5.14, -6.98, 47.2], [-11.35, -11.37, 47.2], [-4.13, -9.17, 45.32], [-8.25, -9.17, 45.32], [-10.3, -10.31, 43.39], [-6.19, -8.04, 43.39], [-5.14, -11.35, 43.39], [-3.13, -7.0, 43.39], [-8.25, -9.17, 41.46], [-4.13, -9.17, 41.46], [-6.19, -10.31, 39.53], [-10.3, -8.04, 39.53], [-5.14, -6.97, 39.53], [-11.35, -11.38, 39.53], [-4.13, -9.17, 37.6], [-8.25, -9.17, 37.6], [-10.3, -10.32, 35.64], [-6.19, -8.11, 35.67], [-5.13, -11.4, 35.65], [-3.13, -6.98, 35.66], [-8.29, -9.17, 33.66], [-4.09, -9.18, 33.65], [-5.15, -6.89, 31.99], [-11.38, -11.64, 31.72]], "largest_force_eV_per_A": 0.067}, "notes_on_the_results": {"warnings": ["SrS₂'s bare levels, and so the dipole, are those of its partly filled plane, and may be far from a real surface's. So may the line-up, where the crystals hardly bond.", "The joined cell has rearranged, moving an atom of Te in MnTe by 2.5 Å and an atom of S in SrS₂ by 2.2 Å, and another search could end elsewhere.", "The crystals have begun to react or mix, and the values include that. These atoms have lost at least half of their shortest bonds to their own crystal, and are bonded to the other: 1 Te of MnTe (from Mn to Sr).", "The joined cell is the search's own, and wasn't started again from the lower bare film, so it may not be the lowest. A lower one would have a higher work, and could have another line-up and dipole.", "The comparison with measurements had each search's own bare slabs and joined cell, so it doesn't test a work that is found this way."]}, "run_times": ["structure search with the learned potential PET-MAD and D3 (202 atoms): 379 s on 16 vCPUs (AMD EPYC).", "r²SCAN+rVV10 potentials and edges of a bulk crystal in our DFT code, 2 runs (4 to 6 atoms): 5 to 6 s each on 16 vCPUs (AMD EPYC).", "HSE06 band edges of a bulk crystal in our DFT code, 2 runs (4 to 6 atoms): 10 to 14 s each on 16 vCPUs (AMD EPYC).", "r²SCAN+rVV10 relaxation of a slab in our DFT code (202 atoms): 844 s on 60 vCPUs (Intel Xeon).", "r²SCAN+rVV10 single point of a slab in our DFT code (202 atoms): 624 s on 60 vCPUs (Intel Xeon).", "r²SCAN+rVV10 relaxation of a slab in our DFT code, 2 runs (90 to 112 atoms): 107 to 481 s each on 16 vCPUs (AMD EPYC, Intel Xeon).", "r²SCAN+rVV10 single point of a slab in our DFT code, 2 runs (90 to 112 atoms): 151 to 253 s each on 16 vCPUs (AMD EPYC, Intel Xeon).", "r²SCAN+rVV10 relaxation of the film that starts from the table's slab in our DFT code (90 atoms): 390 s on 16 vCPUs (Intel Xeon).", "r²SCAN+rVV10 single point of the film that starts from the table's slab in our DFT code (90 atoms): 65 s on 16 vCPUs (Intel Xeon).", "HSE06 band edges of MnTe, at listed points and over the zone, in our DFT code (4 atoms): 14 s on 16 vCPUs (AMD EPYC).", "HSE06 band edges of SrS₂, at listed points and over the zone, in our DFT code (6 atoms): 15 s on 16 vCPUs (Intel Xeon)."]}